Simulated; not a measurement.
{"formula": "Ag2MgZr2F14", "space_group": "C2/m", "property": "orbital make-up of the electronic states", "method": {"name": "r²SCAN, with Löwdin's projections of the states", "program": "our DFT code", "known_error": "In our tests on 61 crystals, our DFT code and VASP agreed within 0.05 eV on a centre and 1 point on a share nine times in ten, but another choice of orbitals often changes a share by 10 to 60% of itself, and typically moves a centre by 0.1 eV, or by 0.3 for an early metal's d and 0.7 for a metal's p."}, "notes": ["Our DFT code projects the states on free atoms' orbitals, made orthogonal by Löwdin's method, and our own script averages over energy, so counts and shares are approximate.", "A shell's centre is the mean energy of the middle 80% of its filled states, over all its element's atoms, and its marks are the means around their 10% and 90% points. Its count includes its share of the bonds, so a formally empty shell has one too.", "What a shell has below the lowest energy that is counted, as in the 2s bands of N, O and F, is left out, so its count can be short.", "Energies are from the valence-band top, and states are counted down to −12 eV. A shell may have gaps between its marks, so its centre is a mean and needn't be a level. Weight in a distant band can pull a mark far out, and the centre too.", "The shares of the highest filled and the lowest empty state are means over any states that are degenerate with them. Those within 0.3 eV can differ, since a flatter band nearby can outweigh that state.", "The rest of the states lies in shells that aren't named, such as most elements' outer s, or in no orbital, as between the atoms. Most metals' empty p shells aren't projected on, so their neighbours' counts and shares take in part of that weight.", "The remaining notes are on the crystal's structure and ground state.", "r²SCAN can choose the wrong magnetic order, or give one to a crystal that really has none."], "caution": "The crystal's structure or ground state is in some doubt; see the notes after the results.", "structure": {"cell": {"a": 8.971, "b": 6.626, "c": 9.157, "beta": 91.02}, "sites": [["Ag", "4i", 0.1921, 0, 0.3872], ["Mg", "2a", 0, 0, 0], ["Zr", "4i", 0.3899, 0, 0.7965], ["F", "2b", 0, 0.5, 0], ["F", "2c", 0, 0, 0.5], ["F", "4i", 0.1892, 0, 0.8889], ["F", "4i", 0.4026, 0, 0.2863], ["F", "8j", 0.0848, 0.2019, 0.1396], ["F", "8j", 0.1855, 0.3198, 0.3779]], "relaxed_in": "r²SCAN", "starting_structure": "a guess, made by putting other elements into another crystal's structure, and relaxing or resizing it with learned potentials"}, "values": {"filled_shells": {"Ag 4d": {"electrons_per_atom": 9.3, "centre_eV": -2.05, "lower_mark_eV": -4.7, "upper_mark_eV": -0.6}, "Zr 4d": {"electrons_per_atom": 1.5, "centre_eV": -4.25, "lower_mark_eV": -5.5, "upper_mark_eV": -2.8}, "F 2p": {"electrons_per_atom": 5.6, "centre_eV": -3.13, "lower_mark_eV": -4.9, "upper_mark_eV": -1.6}}, "shares_within_0.3_eV_of_the_valence_band_top_percent": {"Ag 4d": 54, "F 2p": 42, "Zr 4d": 1, "the rest": 4}, "shares_within_0.3_eV_of_the_conduction_band_bottom_percent": {"Ag 4d": 60, "F 2p": 35, "Zr 4d": 1, "the rest": 3}, "shares_of_the_highest_filled_state_percent": {"Ag 4d": 51, "F 2p": 45, "Zr 4d": 1, "the rest": 4}, "shares_of_the_lowest_empty_state_percent": {"Ag 4d": 63, "F 2p": 31, "Zr 4d": 1, "the rest": 5}}, "ground_state": {"method": "r²SCAN", "program": "our DFT code", "energy_above_hull_meV_per_atom": 3, "magnetic_order": "antiferromagnetic"}, "notes_on_the_results": {"notes": ["The remaining notes are on the crystal's structure and ground state.", "Without a U, the gap in r²SCAN of a compound with moments on an open d shell can be several times too narrow."]}, "run_times": {"this_property": ["Our DFT code, r²SCAN single point with density of states (38 atoms, 45 k-points, 360-point k-mesh for the density of states, spin-polarised): 5.0 min on 16 vCPUs (AMD EPYC)."]}}